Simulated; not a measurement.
{"material": "P6₃/mmc Ti₂InN(0001) on P-3m1 SrMg₂Bi₂(0001)", "family": "metals on semiconductors and insulators", "design": {"substrate": "SrMg2Bi2", "film": "Ti2InN", "fit": 1}, "method": "One abrupt interface between two stoichiometric slabs in vacuum, at 0 K, with the film strained to the substrate. Indices are on the axes of each space group's standard setting. Each crystal was relaxed beforehand in r²SCAN+rVV10 in VASP. The learned potential PET-MAD ranked its faces and endings, and with D3 chose the arrangement, and but for magnetic metals and some other magnets set the film's thinning and inner displacements and each slab's far face, which DFT holds as they are. r²SCAN+rVV10 in our DFT code (PAW, 480 eV, dipole correction) relaxed up to 6 Å on each side of the interface, and the same atoms of each slab alone, for up to three pairs of endings. The values are those of the pair with the highest work of separation less the cost of its two cuts, which is the potential's less what the bare slabs gain in DFT. Band edges are those of the unstrained bulk crystals in HSE06, plus any spin–orbit shift, lined up by the atoms' potentials in each slab's middle, and followed to the interface along any field there. The spin–orbit shifts of SrMg₂Bi₂ are HSE06's own, on that build. They're how far the whole zone's edges move, against the mean potential, when the coupling is turned on.", "check_against_measurements": {"summary": "The barriers were compared with published measurements on 249 pairs, whatever face was measured and with a pair's two barriers related by its measured gap, and were 0.45 eV off for electrons and 0.53 for holes (root mean square), with the largest misses on wide gaps. Their differences between two substrates under one metal beat predicting none, though for electrons only narrowly without the gaps of over 5 eV, but those between two metals on one substrate didn't: they were 0.44 eV off against 0.38, though 70% of those measured at 0.2 eV or more had the right sign. The works were compared with those of 62 pairs, mostly from liquid drops on ceramics or glass and then raised by 28% (the median by which the solid metals' calculated surface energies exceed their liquids' measured surface tensions), and were 0.76 J/m² too high on average, most of all on nitrides, SiC and diamond, and their differences were worse than predicting none (1.04 against 0.54 J/m²). The dipole is unchecked. Where two metals' barriers were calculated to differ by 0.65 eV or more, the measured difference was typically a third of that, so a ranking of metals is the calculation's, and may not hold in real contacts. The 25 electron barriers that were calculated at 0.6 eV or less, with 1.5 eV or more for holes, were 0.5 eV too low on average. About a fifth of the library was added after this comparison: most of its magnets, ordered alloys and semimetals, every crystal of over 24 atoms, and those with Pr, Nd or a noble gas. Eleven electron barriers with those metals, seven of them Cr's, were then 0.77 eV off, or 0.43 without Cr on BN, which was 2.2 eV too low. Three more were stopped unfinished.", "properties": {"electron barrier": {"bar": "missed, with an error in a change of substrate of 0.63 eV, against a bar of 0.40 and 1.31 for predicting no change", "least_change_taken_as_resolved": "0.65 eV"}, "hole barrier": {"bar": "missed, with an error in a change of substrate of 0.80 eV, against a bar of 0.40 and 1.71 for predicting no change", "least_change_taken_as_resolved": "0.8 eV"}}, "failed": {"a barrier's change between two metals on one substrate": "an error of 0.44 eV, against a bar of 0.40 and 0.38 for predicting no change", "work of separation": "an error in a change of 1.04 J/m², against a bar of 0.45 and 0.54 for predicting no change"}}, "known_limit": "Against measurements of liquid metals on crystals with a gap, this method's works of separation did worse than predicting no change. They are those of ideal, clean faces, and can be many times the measured ones, above all on diamond, SiC and nitrides.", "warnings": ["Nothing tests how far the two crystals would react in time, or whether this interface could be grown. Other faces, endings or oxygen contents can give very different values."], "caution": "Some of these results are doubtful; see the notes after them.", "substrate": {"formula": "SrMg2Bi2", "space_group": "P-3m1", "lattice_lengths_A": [4.796, 4.796, 7.939], "face": "(0001)", "cells_in_the_ending": 1, "outer_planes_before_relaxing": "Mg, Bi at 1.0 Å, Sr at 3.0 Å", "on_the_relaxed_bare_face": "each element's outermost atom lies at a depth of 0.0 Å for Mg, 0.6 Å for Bi and 2.7 Å for Sr", "hse06_gap_eV": 0.48, "r2scan_rvv10_gap_without_spin_orbit_coupling_eV": 1.14, "spin_orbit_coupling_included": true, "bare_ionisation_energy_eV": 3.39, "bare_electron_affinity_eV": 2.91}, "film": {"formula": "Ti2InN", "space_group": "P6_3/mmc", "lattice_lengths_A": [3.065, 3.065, 13.999], "face": "(0001)", "cells_in_the_ending": 1, "outer_planes_before_relaxing": "Ti, N at 1.1 Å, Ti at 2.2 Å", "on_the_relaxed_bare_face": "each element's outermost atom lies at a depth of 0.0 Å for Ti, 1.1 Å for N and 4.5 Å for In", "note": "The lattice lengths are the unstrained crystal's, and the bare levels the strained film's.", "bare_work_function_eV": 4.93}, "fit": "7 cells of Ti₂InN(0001) on 3 of SrMg₂Bi₂(0001), with [1-540] along [1-100], in 59.8 Å² and 101 atoms; the film is strained by +2.4% and +2.4% in the plane and −1.5% along its normal", "values": {"electron_barrier_eV": -0.12, "hole_barrier_eV": 0.6, "work_of_separation_J_per_m2": 2.05, "shortest_distance_across_A": 2.9, "interface_dipole_eV": 2.14}, "standard_errors": {"electron_barrier_eV": 0.2, "hole_barrier_eV": 0.2, "interface_dipole_eV": 0.2}, "definitions": {"electron_barrier_eV": "The substrate's conduction edge less the Fermi level.", "hole_barrier_eV": "The Fermi level less the substrate's valence edge.", "work_of_separation_J_per_m2": "The energy to part the interface into two relaxed slabs, with the film still strained.", "shortest_distance_across_A": "The shortest distance between an atom of the substrate and one of the film.", "interface_dipole_eV": "How far joining raises the film's levels against the substrate's, from where a common vacuum level puts them.", "standard_errors": "Rough allowances for tied endings, a field in a slab, charge in r²SCAN's bands or a semimetal's gap on the k-mesh. They aren't statistical, and leave out the method's own error."}, "search": ["the learned potential PET-MAD, with D3's dispersion, relaxed 32 placings of 2 pairs of endings, and has a work of separation of 2.37 J/m² for this one", "SrMg₂Bi₂ ends, before relaxing and in one cell of its face, in Mg, Bi at 1.0 Å, Sr at 3.0 Å", "Ti₂InN ends, before relaxing and in one cell of its face, in Ti, N at 1.1 Å, Ti at 2.2 Å"], "other_endings": null, "bonding": "shortest distance across 2.90 Å (Ti–Bi, the film's atom first); contacts within 1.17 times their covalent radii and 0.7 Å of both atoms' shortest: Ti–Bi 15.1 per nm² at 2.90–3.22 Å, Ti–Mg 15.1 per nm² at 2.90–3.06 Å", "structure": {"cell_A": [[0.0, 8.307, 0.0], [-7.194, -4.153, 0.0], [0.0, 0.0, 48.0]], "symbols": "Mg Bi Sr Bi Mg Mg Bi Sr Bi Mg Mg Bi Sr Bi Mg Mg Bi Sr Bi Mg Mg Bi Sr Bi Mg Mg Bi Sr Bi Mg Mg Bi Sr Bi Mg Mg Bi Sr Bi Mg Mg Bi Sr Bi Mg In Ti N Ti In Ti N Ti In Ti N Ti In Ti N Ti In Ti N Ti In Ti N Ti In Ti N Ti In Ti N Ti In Ti N Ti In Ti N Ti In Ti N Ti In Ti N Ti In Ti N Ti In Ti N Ti", "substrate_atoms": 45, "positions_from_the_learned_potential_A": [[-2.4, 1.39, 6.54], [-4.8, 2.77, 7.11], [-4.79, 0.0, 9.24], [-2.4, 1.38, 11.27], [-4.8, 2.77, 12.23], [-2.4, 1.38, 14.22], [-4.8, 2.77, 15.18], [-4.8, 0.0, 17.2], [-2.4, 1.38, 19.21], [-4.8, 2.77, 20.17], [-2.4, 1.38, 22.16], [-4.8, 2.77, 23.12], [-4.8, -0.0, 25.3], [-2.97, 1.87, 27.65], [-5.72, 3.13, 27.75], [-4.8, -2.77, 6.54], [-0.0, 2.77, 7.11], [-7.19, -4.15, 9.24], [-4.8, -2.77, 11.27], [-0.0, 2.77, 12.23], [-4.8, -2.77, 14.22], [-0.0, 2.77, 15.18], [0.0, 0.0, 17.2], [-4.8, -2.77, 19.21], [-0.0, 2.77, 20.17], [-4.8, -2.77, 22.16], [-0.0, 2.77, 23.12], [-0.0, 8.3, 24.77], [-4.1, 5.78, 27.65], [-7.06, -2.36, 27.75], [-0.0, 5.54, 6.54], [-2.4, -1.38, 7.11], [-2.39, 4.16, 9.24], [-0.0, 5.54, 11.27], [-2.4, 6.92, 12.23], [-0.0, 5.54, 14.22], [-2.4, 6.92, 15.18], [-2.4, 4.15, 17.2], [-0.0, 5.54, 19.21], [-2.4, 6.92, 20.17], [-0.0, 5.54, 22.16], [-2.4, 6.92, 23.12], [-2.4, 4.15, 25.16], [-0.14, 4.8, 27.66], [-1.63, -0.78, 27.75], [-0.69, 4.74, 41.46], [-2.4, 4.15, 39.03], [-2.06, 5.93, 37.96], [-0.69, 4.74, 36.9], [-2.4, 4.15, 34.56], [-0.71, 4.74, 32.21], [-2.07, 5.9, 31.12], [-2.4, 4.15, 29.96], [-2.75, 2.36, 41.46], [-4.46, 1.77, 39.03], [-4.12, 3.55, 37.96], [-2.75, 2.37, 36.9], [-4.46, 1.78, 34.56], [-2.74, 2.38, 32.21], [-4.1, 3.56, 31.12], [-4.5, 1.79, 30.13], [-6.86, -2.38, 41.46], [-1.38, 1.18, 39.03], [-1.04, 2.96, 37.96], [-6.86, -2.38, 36.9], [-1.38, 1.18, 34.56], [-6.87, -2.37, 32.24], [-1.06, 2.98, 31.12], [-1.37, 1.13, 30.12], [-4.8, -0.01, 41.46], [-6.52, -0.6, 39.03], [-6.17, 1.18, 37.96], [-4.8, -0.01, 36.9], [-6.51, -0.6, 34.56], [-4.8, -0.01, 32.23], [-6.18, 1.18, 31.18], [-6.51, -0.64, 30.13], [-1.72, -0.6, 41.46], [-3.43, -1.19, 39.03], [-3.09, 0.59, 37.96], [-1.72, -0.6, 36.9], [-3.43, -1.19, 34.56], [-1.73, -0.62, 32.24], [-3.09, 0.6, 31.18], [-3.4, -1.17, 30.13], [-5.83, 2.96, 41.46], [-0.35, 6.52, 39.03], [-0.01, 8.3, 37.96], [-5.83, 2.96, 36.9], [-0.35, 6.52, 34.56], [-5.81, 2.97, 32.24], [-0.01, -0.0, 31.22], [-0.31, 6.55, 30.12], [-3.78, 5.33, 41.46], [-5.49, 4.74, 39.03], [-5.15, -1.79, 37.96], [-3.77, 5.33, 36.9], [-5.49, 4.74, 34.56], [-3.77, 5.31, 32.21], [-5.14, -1.79, 31.18], [-5.53, 4.76, 30.12]], "relaxed_positions_A": [[-2.4, 1.39, 6.54], [-4.8, 2.77, 7.11], [-4.79, 0.0, 9.24], [-2.4, 1.38, 11.27], [-4.8, 2.77, 12.23], [-2.4, 1.38, 14.22], [-4.8, 2.77, 15.18], [-4.8, 0.0, 17.2], [-2.4, 1.38, 19.21], [-4.8, 2.77, 20.17], [-2.4, 1.38, 22.16], [-4.8, 2.77, 23.12], [-4.83, 0.01, 25.54], [-2.94, 1.93, 27.72], [-5.75, 3.1, 27.75], [-4.8, -2.77, 6.54], [-0.0, 2.77, 7.11], [-7.19, -4.15, 9.24], [-4.8, -2.77, 11.27], [0.0, 2.77, 12.23], [-4.8, -2.77, 14.22], [0.0, 2.77, 15.18], [0.0, 0.0, 17.2], [-4.8, -2.77, 19.21], [0.0, 2.77, 20.17], [-4.8, -2.77, 22.16], [0.0, 2.77, 23.12], [0.01, 8.31, 24.75], [-4.06, 5.69, 27.71], [-7.03, -2.38, 27.75], [-0.0, 5.54, 6.54], [-2.4, -1.38, 7.11], [-2.39, 4.16, 9.24], [0.0, 5.54, 11.27], [-2.4, 6.92, 12.23], [0.0, 5.54, 14.22], [-2.4, 6.92, 15.18], [-2.4, 4.15, 17.2], [0.0, 5.54, 19.21], [-2.4, 6.92, 20.17], [0.0, 5.54, 22.16], [-2.4, 6.92, 23.12], [-2.41, 4.14, 25.19], [-0.25, 4.79, 27.72], [-1.63, -0.75, 27.76], [-0.69, 4.74, 41.51], [-2.4, 4.15, 39.08], [-2.06, 5.93, 38.01], [-0.69, 4.74, 36.94], [-2.4, 4.15, 34.61], [-0.71, 4.74, 32.22], [-2.06, 5.92, 31.14], [-2.4, 4.15, 29.98], [-2.75, 2.37, 41.51], [-4.46, 1.78, 39.08], [-4.12, 3.56, 38.01], [-2.75, 2.37, 36.94], [-4.46, 1.78, 34.61], [-2.73, 2.39, 32.21], [-4.1, 3.55, 31.14], [-4.52, 1.78, 30.15], [-6.86, -2.38, 41.51], [-1.38, 1.18, 39.08], [-1.04, 2.96, 38.01], [-6.86, -2.38, 36.94], [-1.37, 1.18, 34.61], [-6.85, -2.38, 32.27], [-1.03, 2.97, 31.14], [-1.36, 1.13, 30.16], [-4.8, -0.01, 41.51], [-6.51, -0.6, 39.08], [-6.17, 1.18, 38.01], [-4.8, -0.0, 36.94], [-6.51, -0.6, 34.61], [-4.8, -0.0, 32.25], [-6.19, 1.17, 31.2], [-6.5, -0.64, 30.15], [-1.72, -0.6, 41.51], [-3.43, -1.19, 39.08], [-3.09, 0.59, 38.01], [-1.72, -0.6, 36.94], [-3.43, -1.19, 34.61], [-1.71, -0.6, 32.26], [-3.1, 0.6, 31.2], [-3.41, -1.15, 30.15], [-5.83, 2.96, 41.51], [-0.35, 6.52, 39.08], [-0.01, 8.3, 38.01], [-5.83, 2.96, 36.94], [-0.35, 6.52, 34.61], [-5.82, 2.96, 32.27], [-0.0, -0.01, 31.23], [-0.32, 6.56, 30.15], [-3.77, 5.33, 41.51], [-5.49, 4.74, 39.08], [-5.15, -1.78, 38.01], [-3.77, 5.34, 36.94], [-5.48, 4.74, 34.61], [-3.75, 5.32, 32.22], [-5.13, -1.79, 31.19], [-5.53, 4.75, 30.15]], "largest_force_eV_per_A": 0.014}, "notes_on_the_results": {"warnings": ["The Fermi level has reached r²SCAN's own conduction band, whose carriers hold it back, so the barriers are less sure. The edges are read just behind the relaxed atoms.", "A negative barrier's size isn't reliable, since the edges were corrected after the charge had settled, and the k-mesh misses the band's extremum. It means that there is little or no barrier, and that the other is about the gap.", "The comparison with measurements had no search of the whole zone, and took every spin–orbit shift from r²SCAN, so it doesn't test how the edges of SrMg₂Bi₂ are found here."], "why_null": "Values of other_endings that aren't known to be sound are left out."}, "run_times": ["structure search with the learned potential PET-MAD and D3 (101 atoms): 99 s on 16 vCPUs (AMD EPYC).", "r²SCAN+rVV10 potentials and edges of a bulk crystal in our DFT code (5 atoms): 5 s on 16 vCPUs (AMD EPYC).", "HSE06 band edges of a bulk crystal in our DFT code (5 atoms): 10 s on 16 vCPUs (AMD EPYC).", "r²SCAN+rVV10 relaxation of a slab in our DFT code, 5 runs (45 to 101 atoms): 37 to 207 s each on 16 vCPUs (AMD EPYC).", "r²SCAN+rVV10 single point of a slab in our DFT code, 2 runs (101 atoms): 321 to 387 s each on 60 vCPUs (Intel Xeon).", "r²SCAN+rVV10 single point of a slab in our DFT code, 3 runs (45 to 56 atoms): 76 to 96 s each on 16 vCPUs (AMD EPYC, Intel Xeon).", "HSE06 band edges of SrMg₂Bi₂, at listed points and over the zone, in our DFT code (5 atoms): 22 s on 16 vCPUs (Intel Xeon).", "HSE06 band edges of SrMg₂Bi₂ over the zone, without and with spin–orbit coupling, each started from r²SCAN, in our DFT code (5 atoms): 219 s on 16 vCPUs (Intel Xeon)."]}